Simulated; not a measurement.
{"formula": "Ra2US4", "space_group": "Pbam", "property": "effective masses", "method": {"name": "r²SCAN+rVV10 without spin–orbit coupling or phonons, as the bare bands' conductivity masses, averaged over each edge's carriers at 300 K", "program": "The DFT code and BoltzTraP2 26.3.1"}, "notes": ["A carrier's mass is the harmonic mean over directions.", "The distance to the next band is the least at one k-point, among the states within 0.1 eV of the edge.", "A density-of-states mass is that of one band with both spins which would hold as many carriers.", "Spin–orbit coupling splits a degenerate valence top, and can make the holes' density-of-states mass lighter.", "The moments are held in their order, which a real crystal may have lost at 300 K. Another order, even of nearly the same energy, can halve or double a heavy mass.", "Values are capped at 50 mₑ. A heavier mass is only rough, and the interpolation's noise can make it far too light.", "In reality an actinide's 5f bands are much changed by spin–orbit coupling and by correlation, which are left out, so the figures for any edge that is made of them are only a rough guide.", "Coordinates of k are in the reciprocal axes of the conventional cell.", "The remaining notes are on the crystal's structure and ground state.", "Nearly all the compounds of Ra from which the hull is built are copies of like elements' compounds, so a missing competing phase is likelier than usual.", "A partly filled 5f shell has several states in r²SCAN, and a calculation can end in one that is up to 0.1 eV per atom above the lowest, with another gap and another ranking of the magnetic orders.", "The ground state's moments on uranium are the spins alone, without the orbital moments that spin–orbit coupling brings. The real moments on uranium, and their order, may be quite different, or they may vanish.", "r²SCAN puts the filled 5f levels of uranium too high and the empty ones too low, so the real gap may be much wider than r²SCAN's.", "With spin–orbit coupling a gap in r²SCAN+rVV10 is usually too narrow, so it needn't be nearer the real one than the gap without.", "r²SCAN+rVV10 can choose the wrong magnetic order, or give one to a crystal that really has none."], "caution": "Some of these results are doubtful; see the notes after them.", "values": {"electron_mass_mₑ": 3.5, "electron_masses_by_direction_mₑ": {"along c": 2.0, "along a": 4.2, "along b": 7.9}, "electron_density_of_states_mass_mₑ": 3.6, "effective_density_of_conduction_states_at_300_K_per_cm3": 1.7e+20, "conduction_bottom_at": "zone-boundary point k = (0.5, 0.5, 0.5)", "distance_to_the_next_conduction_band_of_its_spin_eV": 0.0, "distance_to_the_conduction_bottom_of_the_other_spin_eV": 0.8, "hole_mass_mₑ": 3.3, "hole_masses_by_direction_mₑ": {"along c": 1.1, "along a": 35, "along b": "over 50"}, "hole_density_of_states_mass_mₑ": 5.3, "effective_density_of_valence_states_at_300_K_per_cm3": 3e+20, "valence_top_at": "zone-boundary point k = (0.5, 0.5, 0)", "distance_to_the_next_valence_band_of_its_spin_eV": 0.0, "distance_to_the_valence_top_of_the_other_spin_eV": 1.58}, "structure": {"cell": {"a": 7.909, "b": 12.601, "c": 4.369}, "sites": [["Ra", "4g", 0.0763, 0.3216, 0], ["U", "2b", 0, 0, 0.5], ["S", "4g", 0.209, 0.0521, 0], ["S", "4h", 0.1326, 0.8073, 0.5]], "relaxed_in": "r²SCAN+rVV10", "starting_structure": "a guess, made by putting other elements into another crystal's structure, with its cell estimated from like compounds, by learned potentials and a fit to DFT's volumes"}, "ground_state": {"method": "r²SCAN+rVV10", "program": "dft", "energy_above_hull_meV_per_atom": 25, "magnetic_order": "ferromagnetic", "kind_of_order_is_decided_in_this_method": false}, "notes_on_the_results": {"notes": ["Two bands of one spin meet at the conduction bottom, to within 5 meV.", "Holes, whose edge lies at the zone-boundary point k = (0.5, 0.5, 0): 1.13 mₑ along c, 34.9 along a and 940 along b, with a harmonic mean of 3.27. Their density-of-states mass, that of one band with both spins which would hold as many carriers as all their valleys do, is 5.29 mₑ. Two bands of one spin meet at the edge, to within 5 meV. The other spin's edge lies about 1.58 eV lower.", "HSE06 puts the conduction bottom at zone-boundary point k = (0, 0, 0.5), so the electrons' masses may differ from these.", "The gap of these bands, 0.64 eV, is well under HSE06's, 2.55, so their edges may be other states than the real ones, or have other shapes.", "The remaining notes are on the crystal's structure and ground state.", "The magnetic order is undecided, since the lowest states are too close to rank with confidence."], "on_the_method": {"known_error": "We have no test on magnets or on bands as narrow as its electrons' and holes', whose masses depend strongly on the functional, and whose real carriers often hop as small polarons."}}, "run_times": {"this_property": ["r²SCAN+rVV10 single point with band energies, 6 runs (14 atoms, 135 k-points, spin-polarised): from 86 s (bands at 2 k-points) to 6.7 min (bands at 320 k-points) on 16 vCPUs (Intel Xeon), summing to 20 min.", "BoltzTraP2, band interpolation and Boltzmann transport (14 atoms, 10 bands, 310 irreducible k-points): 7 s on 4 vCPUs (Intel Xeon).", "Together these used 5.3 vCPU-hours."]}}